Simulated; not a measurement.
{"formula": "Sr4Sb2O", "space_group": "I4/mmm", "property": "spontaneous polarisation and its reversal", "method": {"name": "the symmetry of the structure as r²SCAN+rVV10 relaxed it, within 0.03 Å", "program": "dft", "known_error": "A shallow polar well can be lost in this method, as that of SbSI, a real ferroelectric, was in our tests."}, "notes": ["The values leave out spin–orbit coupling.", "The remaining notes are on the crystal's structure and ground state.", "The gap in r²SCAN+rVV10 is typically 20 to 30% too narrow, by our tests.", "With spin–orbit coupling a gap in r²SCAN+rVV10 is usually too narrow, so it needn't be nearer the real one than the gap without."], "values": {"spontaneous_polarisation_μC_per_cm2": 0}, "structure": {"cell": {"a": 4.957, "c": 17.214}, "sites": [["Sr", "4c", 0, 0.5, 0], ["Sr", "4e", 0, 0, 0.1682], ["Sb", "4e", 0, 0, 0.362], ["O", "2a", 0, 0, 0]], "relaxed_in": "r²SCAN+rVV10", "starting_structure": "a guess, made by putting other elements into another crystal's structure, and relaxing or resizing it with learned potentials"}, "ground_state": {"method": "r²SCAN+rVV10", "program": "dft", "energy_above_hull_meV_per_atom": 0, "magnetic_order": "none"}, "notes_on_the_results": {"notes": ["The polar starting structure relaxes into one that isn't polar, and so has nothing to reverse.", "The remaining notes are on the crystal's structure and ground state.", "The crystal's relaxation began in space group I4mm with 7 atoms in the primitive cell, and ended within 0.03 Å of the higher symmetry of space group I4/mmm."]}}